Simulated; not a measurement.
{"formula": "V4MoS8", "space_group": "P6_3/mmc", "property": "phonon spectrum", "method": {"name": "harmonic phonons by finite displacements in r²SCAN", "program": "The DFT code for the forces and phonopy 4.13 for the dynamical matrices, with our own scripts for the force constants, their interpolation and the sums", "known_error": "In our tests on crystals that r²SCAN makes magnetic metals, the highest optical frequency at Γ, without any longitudinal shift, was typically 4% from the measured one and at worst 19% (12 crystals), but it gave a stable ferromagnet (hcp Co) a large imaginary mode in two programs. Those tests had phonopy's usual interpolation, and not this one, which hasn't been tested against measurement. It's least sure for the softest sound waves, which it can make too stiff or too soft, and so for the displacements, above all in layers, chains or molecules."}, "notes": ["The force constants are from frozen waves at 6 distinct wavevectors, on a superlattice that is at least 12 Å across.", "Its magnetic state has less symmetry than its space group, as has any distortion that comes with it, which can split modes, and where it makes two kinds of one named point, the softer is listed.", "The electrons are smeared by 0.15 eV, which weakens any anomaly that comes from the Fermi surface.", "The sums over the modes are given whether or not the crystal survives to each temperature, and leave out anharmonicity, thermal expansion, the electrons' part and the spins' part.", "The forces are those of its calculated ferrimagnetic order at 0 K.", "The k-points can move a metal's low modes far: in our tests a denser mesh raised one by half in one metal, and made a large imaginary one real in another.", "The spectrum is that of this magnetic state, and weak moments that the real metal lacks could hide an instability.", "An instability that the Fermi surface causes between the calculated wavevectors could be missed, as could a weak one to a uniform strain.", "The Debye temperature is that of a Debye spectrum with the same mean frequency, and can lie far from the usual one, which rests on the sound waves.", "The remaining notes are on the crystal's structure and ground state.", "Without a U, r²SCAN can turn an insulating sulfide or selenide with moments into a metal, as r²SCAN did GaV₄S₈ in our tests, though most such metals had no gap in HSE06 either.", "r²SCAN can give a metal moments that are too large, or that the real one lacks, and can choose the wrong order."], "caution": "Some of these results are doubtful; see the notes after them.", "structure": {"cell": {"a": 6.437, "c": 12.025}, "sites": [["Mo", "2a", 0, 0, 0], ["V", "2b", 0, 0, 0.25], ["V", "6h", 0.4919, 0.9838, 0.25], ["S", "4f", "1/3", "2/3", 0.1248], ["S", "12k", 0.1675, 0.335, 0.6298]], "relaxed_in": "r²SCAN", "starting_structure": "a guess, made by putting other elements into a known structure and scaling its cell"}, "values": {"has_imaginary_modes": false, "highest_frequency_cm-1": 449, "optical_frequencies_at_gamma_cm-1": [78, 78, 119, 139, 140, 146, 146, 170, 171, 177, 178, 180, 184, 185, 187, 200, 200, 208, 210, 211, 212, 224, 229, 244, 245, 247, 248, 250, 250, 254, 255, 259, 269, 270, 270, 281, 281, 297, 306, 317, 320, 331, 333, 334, 334, 335, 338, 344, 345, 345, 346, 367, 368, 371, 371, 372, 373, 376, 377, 377, 380, 380, 382, 383, 392, 397, 398, 401, 401, 408, 408, 410, 411, 442, 449], "frequencies_at_zone_boundary_cm-1": {"A": [50, 50, 51, 51, 78, 78, 144, 144, 146, 146, 175, 175, 181, 181, 181, 181, 191, 191, 206, 206, 208, 208, 209, 209, 227, 227, 245, 245, 247, 247, 251, 251, 252, 252, 264, 264, 272, 272, 275, 275, 305, 305, 320, 320, 330, 330, 335, 335, 339, 339, 342, 342, 345, 345, 367, 367, 371, 371, 374, 374, 376, 376, 381, 381, 382, 382, 389, 389, 398, 398, 403, 403, 408, 408, 408, 408, 446, 446], "M": [84, 96, 101, 125, 129, 134, 135, 139, 150, 152, 154, 163, 167, 174, 179, 182, 185, 195, 196, 199, 201, 201, 203, 204, 205, 210, 225, 235, 241, 253, 256, 259, 260, 273, 273, 279, 283, 284, 294, 296, 299, 313, 319, 321, 324, 325, 326, 330, 334, 335, 336, 347, 354, 355, 357, 360, 361, 365, 366, 373, 375, 376, 378, 380, 382, 383, 387, 391, 393, 395, 401, 406, 406, 413, 416, 419, 420, 422], "L": [104, 105, 108, 110, 119, 119, 128, 128, 159, 160, 169, 172, 172, 173, 176, 177, 192, 192, 196, 199, 201, 201, 202, 203, 206, 206, 229, 231, 246, 248, 257, 260, 266, 266, 272, 278, 286, 287, 291, 292, 300, 313, 319, 320, 325, 327, 328, 329, 331, 334, 339, 344, 355, 355, 357, 359, 361, 363, 374, 374, 377, 378, 378, 378, 381, 381, 385, 390, 396, 396, 402, 402, 410, 412, 415, 419, 420, 420]}, "dispersion_cm-1": {"(ζ, 0, 0)": {"ζ = 0": [0, 0, 0, 78, 78, 119, 139, 140, 146, 146, 170, 171, 177, 178, 180, 184, 185, 187, 199, 200, 208, 210, 211, 212, 224, 229, 244, 245, 247, 248, 249, 250, 254, 255, 259, 269, 270, 270, 281, 281, 297, 306, 317, 320, 331, 333, 334, 334, 335, 338, 344, 345, 345, 346, 367, 368, 371, 371, 372, 373, 376, 377, 377, 380, 381, 382, 383, 392, 397, 398, 401, 401, 408, 408, 410, 411, 442, 449], "ζ = 1/4*": [57, 59, 92, 95, 98, 115, 137, 142, 151, 153, 167, 168, 175, 180, 182, 185, 188, 189, 189, 193, 201, 202, 205, 209, 216, 221, 234, 246, 247, 250, 252, 255, 263, 265, 267, 268, 273, 279, 281, 293, 301, 308, 321, 323, 327, 329, 331, 332, 333, 336, 336, 346, 350, 352, 365, 366, 367, 368, 370, 374, 374, 375, 377, 378, 380, 380, 382, 391, 393, 396, 399, 407, 408, 411, 413, 416, 432, 438], "ζ = 1/2": [84, 96, 101, 125, 129, 134, 135, 139, 150, 152, 154, 163, 167, 174, 179, 182, 185, 195, 196, 199, 201, 201, 203, 204, 205, 210, 225, 235, 241, 253, 256, 259, 260, 273, 273, 279, 283, 284, 294, 296, 299, 313, 319, 321, 324, 325, 326, 330, 334, 335, 336, 347, 354, 355, 357, 360, 361, 365, 366, 373, 375, 376, 378, 380, 382, 383, 387, 391, 393, 395, 401, 406, 406, 413, 416, 419, 420, 422]}, "(ζ, ζ, 0)": {"ζ = 0": [0, 0, 0, 78, 78, 119, 139, 140, 146, 146, 170, 171, 177, 178, 180, 184, 185, 187, 199, 200, 208, 210, 211, 212, 224, 229, 244, 245, 247, 248, 249, 250, 254, 255, 259, 269, 270, 270, 281, 281, 297, 306, 317, 320, 331, 333, 334, 334, 335, 338, 344, 345, 345, 346, 367, 368, 371, 371, 372, 373, 376, 377, 377, 380, 381, 382, 383, 392, 397, 398, 401, 401, 408, 408, 410, 411, 442, 449], "ζ = 1/3*": [104, 105, 112, 120, 121, 140, 145, 149, 154, 154, 154, 155, 156, 164, 176, 176, 188, 188, 188, 189, 194, 196, 214, 218, 229, 230, 230, 231, 233, 234, 255, 255, 266, 268, 270, 273, 287, 288, 298, 298, 306, 310, 318, 319, 324, 324, 327, 329, 334, 337, 338, 338, 348, 349, 361, 364, 365, 370, 374, 375, 375, 376, 377, 379, 380, 384, 387, 388, 391, 393, 402, 405, 409, 414, 415, 415, 416, 421], "ζ = 1/2": [84, 96, 101, 125, 129, 134, 135, 139, 150, 152, 154, 163, 167, 174, 179, 182, 185, 195, 196, 199, 201, 201, 203, 204, 205, 210, 225, 235, 241, 253, 256, 259, 260, 273, 273, 279, 283, 284, 294, 296, 299, 313, 319, 321, 324, 325, 326, 330, 334, 335, 336, 347, 354, 355, 357, 360, 361, 365, 366, 373, 375, 376, 378, 380, 382, 383, 387, 391, 393, 395, 401, 406, 406, 413, 416, 419, 420, 422]}, "(0, 0, ζ)": {"ζ = 0": [0, 0, 0, 78, 78, 119, 139, 140, 146, 146, 170, 171, 177, 178, 180, 184, 185, 187, 199, 200, 208, 210, 211, 212, 224, 229, 244, 245, 247, 248, 249, 250, 254, 255, 259, 269, 270, 270, 281, 281, 297, 306, 317, 320, 331, 333, 334, 334, 335, 338, 344, 345, 345, 346, 367, 368, 371, 371, 372, 373, 376, 377, 377, 380, 381, 382, 383, 392, 397, 398, 401, 401, 408, 408, 410, 411, 442, 449], "ζ = 1/4*": [26, 26, 42, 70, 70, 107, 141, 142, 146, 146, 171, 178, 179, 179, 180, 183, 183, 190, 202, 203, 208, 210, 210, 210, 225, 229, 245, 246, 247, 247, 250, 250, 254, 254, 260, 267, 271, 271, 278, 278, 301, 306, 318, 321, 331, 332, 334, 334, 335, 340, 343, 344, 345, 345, 367, 368, 371, 371, 373, 373, 376, 376, 381, 381, 381, 382, 383, 393, 397, 399, 401, 403, 408, 408, 410, 410, 443, 448], "ζ = 1/2": [50, 50, 51, 51, 78, 78, 144, 144, 146, 146, 175, 175, 181, 181, 181, 181, 191, 191, 206, 206, 208, 208, 209, 209, 227, 227, 245, 245, 247, 247, 251, 251, 252, 252, 264, 264, 272, 272, 275, 275, 305, 305, 320, 320, 330, 330, 335, 335, 339, 339, 342, 342, 345, 345, 367, 367, 371, 371, 374, 374, 376, 376, 381, 381, 382, 382, 389, 389, 398, 398, 403, 403, 408, 408, 408, 408, 446, 446]}}, "density_of_states": {"bin_width_cm-1": 25, "percent_of_modes": [0, 0, 1, 3, 2, 5, 6, 9, 7, 5, 8, 5, 6, 10, 10, 12, 9, 1]}, "mean_frequency_cm-1": 281, "mean_frequency_by_element_cm-1": {"V": 277, "Mo": 171, "S": 296}, "debye_temperature_of_the_mean_frequency_K": 538, "widest_gap_cm-1": 0, "zero_point_energy_meV_per_atom": 52.2, "vibrational_free_energy_meV_per_atom": {"50 K": 52, "100 K": 51, "200 K": 42, "298 K": 24, "600 K": -71, "1000 K": -253}, "vibrational_entropy_J_per_K_mol_atoms": {"50 K": 0.8, "100 K": 4.3, "200 K": 13.5, "298 K": 21.4, "600 K": 37.3, "1000 K": 49.7}, "isochoric_heat_capacity_J_per_K_mol_atoms": {"50 K": 2.2, "100 K": 8.7, "200 K": 17.7, "298 K": 21.2, "600 K": 23.9, "1000 K": 24.6}, "isochoric_specific_heat_at_298_K_J_per_g_K": 0.495, "mean_on_site_force_constant_N_per_m": {"V": 263, "Mo": 191, "S": 180}, "rms_displacement_along_one_axis_at_298_K_Å": {"V": 0.064, "Mo": 0.066, "S": 0.071}, "rms_displacement_along_one_axis_at_0_K_Å": {"V": 0.038, "Mo": 0.035, "S": 0.046}, "rms_displacement_by_axis_at_298_K_Å": {"V": {"c": 0.066, "perpendicular to c": 0.063}, "Mo": {"c": 0.06, "perpendicular to c": 0.068}, "S": {"c": 0.071, "perpendicular to c": 0.071}}}, "ground_state": {"method": "r²SCAN", "program": "dft", "energy_above_hull_meV_per_atom": 128, "magnetic_order": "ferrimagnetic", "kind_of_order_is_decided_in_this_method": false}, "notes_on_the_results": {"notes": ["For the interpolation, each force constant is shared among its pair's periodic images, with weights that fall as the seventh power of their distance, and the shares are then adjusted to meet Born and Huang's conditions of rotational invariance and zero stress. That leaves the modes at the superlattice's own wavevectors as they were calculated.", "The zone's boundary is listed only where a wave doubles the cell. The softest mode there has 48% of its kinetic energy on S, 39% on V and 13% on Mo, and moves the atoms mostly perpendicular to c.", "The spectrum has no gap wider than 6 cm⁻¹.", "It's calculated as a metal, without LO–TO splitting, so if the real crystal has a gap, the top of each band of modes may be too low.", "The dispersion's lines are in the reciprocal axes of the conventional cell, and run from Γ up to the wave that doubles the primitive cell. A point with * is interpolated, which is least sure for the lowest branches, and can make a real mode imaginary, or an imaginary one real. The moments make some equivalent directions unlike. Each line is only one of those, and its indices don't say which.", "The remaining notes are on the crystal's structure and ground state.", "The magnetic order is undecided, since the lowest states are too close to rank with confidence.", "In its magnetic order, a distortion shifts atoms by up to 0.01 Å, which is averaged out in the structure that is given."]}, "run_times": {"this_property": ["r²SCAN single point, 189 runs (spin-polarised): from 63 s (26 atoms, 128 k-points) to 11 min (52 atoms, 64 k-points) on 16 vCPUs, summing to 12 h.", "phonopy, phonon spectrum and thermal properties from given force constants (26 atoms): 2 s on 4 vCPUs (AMD EPYC).", "phonopy, phonon spectrum and thermal properties from given force constants (26 atoms): 7 s on 1 vCPU (Intel Xeon).", "phonopy, phonon density of states from given force constants (26 atoms): 1 s on 1 vCPU (Intel Xeon).", "phonopy, phonon dispersion from given force constants (26 atoms): 1 s on 1 vCPU (Intel Xeon).", "Together these used 193 vCPU-hours."]}}